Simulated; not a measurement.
{"formula": "Y2Si9B36C", "space_group": "Cm", "property": "surface energy and band edges", "of": {"face": "(2 0 -1)", "terminations": ["Si3B3C, with Si at 0.57 Å beneath it as cut", "2 Y, with Si at 0.73 Å beneath it as cut"]}, "method": {"name": "r²SCAN on a slab", "program": "dft"}, "notes": ["The slab's two sides differ, so its energy and stress are their means, and any pair of numbers is in the order of the terminations.", "The slab is bare and stoichiometric. A learned potential (PET-OMat) chose its cut.", "The remaining notes are on the crystal's structure and ground state.", "In an intermetallic compound, boride, carbide or silicide of a transition metal, the gap in r²SCAN can be too wide as well as too narrow."], "caution": "Some of these results are doubtful; see the notes after them.", "structure": {"cell": {"a": 12.477, "b": 10.099, "c": 7.993, "beta": 105.43}, "sites": [["Y", "4b", 0.0007, 0.2492, -0.0008], ["Si", "2a", 0.0134, 0, 0.8352], ["Si", "2a", 0.1779, 0, 0.0724], ["Si", "2a", 0.3191, 0, 0.9275], ["Si", "2a", 0.4868, 0, 0.1583], ["Si", "2a", 0.7955, 0, 0.4554], ["Si", "4b", 0.2121, 0.1946, 0.2446], ["Si", "4b", 0.2899, 0.1934, 0.7529], ["B", "2a", 0.6249, 0, 0.0536], ["B", "2a", 0.7328, 0, 0.7726], ["B", "2a", 0.7562, 0, 0.203], ["B", "2a", 0.872, 0, 0.9332], ["B", "4b", 0.0151, 0.1571, 0.6743], ["B", "4b", 0.0385, 0.0866, 0.4789], ["B", "4b", 0.0541, 0.3251, 0.6985], ["B", "4b", 0.0931, 0.2209, 0.376], ["B", "4b", 0.1035, 0.3709, 0.5159], ["B", "4b", 0.1328, 0.2069, 0.6053], ["B", "4b", 0.1397, 0.41, 0.8698], ["B", "4b", 0.215, 0.3552, 0.0794], ["B", "4b", 0.2833, 0.3567, 0.9081], ["B", "4b", 0.358, 0.4099, 0.1237], ["B", "4b", 0.3708, 0.1996, 0.3929], ["B", "4b", 0.4021, 0.3546, 0.4929], ["B", "4b", 0.4108, 0.214, 0.6248], ["B", "4b", 0.4472, 0.3216, 0.3019], ["B", "4b", 0.4631, 0.0837, 0.5218], ["B", "4b", 0.4901, 0.1515, 0.3272], ["C", "2a", 0.6836, 0, 0.564]], "relaxed_in": "r²SCAN", "starting_structure": "a guess, made by putting other elements into another crystal's structure, and relaxing or resizing it with learned potentials", "slab": {"atoms": 144, "thickness_A": 16.5, "surface_cell": {"a": 10.09, "b": 10.09, "gamma": 119.9}}}, "values": {"mean_surface_energy_J_per_m2": null, "ionisation_energy_eV": null, "electron_affinity_eV": null}, "ground_state": {"method": "r²SCAN", "program": "dft", "energy_above_hull_meV_per_atom": 0, "magnetic_order": "none"}, "notes_on_the_results": {"notes": ["As cut, the slab has an electric field inside, from a polar cut or from charge that passes between its sides, and it wasn't relaxed. Another termination of this face needn't have one. Such a field tilts a slab's levels, and makes its energy depend on its thickness. So its figures are unreliable, and none is given as a value.", "The cut breaks 13.6 Y–B (2.77 to 2.96 Å), 6.8 Si–B (2.05 to 2.11 Å), 2.3 Y–Si (3.34 Å) and 1.1 Si–C (1.83 Å) bonds per nm², besides 4.5 Y–Si (2.86 to 2.89 Å) contacts, for the two new faces together."], "on_the_method": {"known_error": "None applies, since it gives no value."}}, "run_times": {"this_property": ["The learned potential PET-OMat, first guess at the structure, which DFT may not use (48 atoms): 19 s on 4 vCPUs (AMD EPYC).", "The learned potential PET-OMat, screening and relaxations of candidate slabs, 4 runs: from 2.8 min (at most 128 atoms, 1 face) to 9.0 min (at most 200 atoms, 8 faces) on 16 vCPUs (AMD EPYC), summing to 20 min.", "r²SCAN single point, 27 runs: from 13 s (48 atoms, 36 k-points) to 4.6 min (144 atoms, 49 k-points, cell with vacuum) on 16 vCPUs (AMD EPYC), summing to 50 min.", "r²SCAN single point (48 atoms, 20 k-points): 25 s on 4 vCPUs (AMD EPYC).", "r²SCAN relaxation in a fixed cell, 12 runs (cell with vacuum): from 35 s (96 atoms, 4 k-points, 9 steps) to 4.4 min (144 atoms, 25 k-points, 9 steps) on 16 vCPUs (AMD EPYC), summing to 24 min.", "HSE06 single point with band energies (48 atoms, 36 k-points, bands at 2 k-points): 40 s on 32 vCPUs (AMD EPYC).", "r²SCAN single point with band energies, 2 runs: 12 s (48 atoms, 36 k-points, bands at 1 k-point) and 5.1 min (144 atoms, 49 k-points, bands at 20 k-points, cell with vacuum) on 16 vCPUs (AMD EPYC).", "r²SCAN single point with band energies (48 atoms, 18 k-points, bands at 1 k-point): 25 s on 4 vCPUs (AMD EPYC).", "HSE06 single point, 4 runs (96 atoms, cell with vacuum): from 1.7 min (4 k-points) to 3.2 min (9 k-points) on 16 vCPUs (AMD EPYC), summing to 11 min.", "Together these used 30 vCPU-hours.", "These runs were for 5 cuts of its faces together."]}}